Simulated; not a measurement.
{"material": "I4₁/amd Mo₂N(001) on Fm-3m CoO(100)", "family": "metals on semiconductors and insulators", "design": {"substrate": "CoO", "film": "Mo2N", "fit": 1}, "method": "One abrupt interface between two stoichiometric slabs in vacuum, at 0 K, with the film strained to the substrate. Indices are on the axes of each space group's standard setting. Each crystal was relaxed beforehand in r²SCAN+rVV10 in VASP. The learned potential PET-MAD ranked its faces and endings, and with D3 chose the arrangement, and but for magnetic metals and some other magnets set the film's thinning and inner displacements and each slab's far face, which DFT holds as they are. r²SCAN+rVV10 in our DFT code (PAW, 480 eV, dipole correction) relaxed up to 6 Å on each side of the interface, and the same atoms of each slab alone, for up to three pairs of endings. The values are those of the pair with the highest work of separation less the cost of its two cuts, which is the potential's less what the bare slabs gain in DFT. Band edges are those of the unstrained bulk crystals in HSE06, plus any spin–orbit shift from r²SCAN in VASP, lined up by the atoms' potentials in each slab's middle, and followed to the interface along any field there.", "check_against_measurements": {"summary": "The barriers were compared with published measurements on 249 pairs, whatever face was measured and with a pair's two barriers related by its measured gap, and were 0.45 eV off for electrons and 0.53 for holes (root mean square), with the largest misses on wide gaps. Their differences between two substrates under one metal beat predicting none, though for electrons only narrowly without the gaps of over 5 eV, but those between two metals on one substrate didn't: they were 0.44 eV off against 0.38, though 70% of those measured at 0.2 eV or more had the right sign. The works were compared with those of 62 pairs, mostly from liquid drops on ceramics or glass and then raised by 28% (the median by which the solid metals' calculated surface energies exceed their liquids' measured surface tensions), and were 0.76 J/m² too high on average, most of all on nitrides, SiC and diamond, and their differences were worse than predicting none (1.04 against 0.54 J/m²). The dipole is unchecked. Where two metals' barriers were calculated to differ by 0.65 eV or more, the measured difference was typically a third of that, so a ranking of metals is the calculation's, and may not hold in real contacts. The 25 electron barriers that were calculated at 0.6 eV or less, with 1.5 eV or more for holes, were 0.5 eV too low on average. About a fifth of the library was added after this comparison: most of its magnets, ordered alloys and semimetals, every crystal of over 24 atoms, and those with Pr, Nd or a noble gas. Eleven electron barriers with those metals, seven of them Cr's, were then 0.77 eV off, or 0.43 without Cr on BN, which was 2.2 eV too low. Three more were stopped unfinished.", "properties": {"electron barrier": {"bar": "missed, with an error in a change of substrate of 0.63 eV, against a bar of 0.40 and 1.31 for predicting no change", "least_change_taken_as_resolved": "0.65 eV"}, "hole barrier": {"bar": "missed, with an error in a change of substrate of 0.80 eV, against a bar of 0.40 and 1.71 for predicting no change", "least_change_taken_as_resolved": "0.8 eV"}}, "failed": {"a barrier's change between two metals on one substrate": "an error of 0.44 eV, against a bar of 0.40 and 0.38 for predicting no change", "work of separation": "an error in a change of 1.04 J/m², against a bar of 0.45 and 0.54 for predicting no change"}}, "known_limit": "Against measurements of liquid metals on crystals with a gap, this method's works of separation did worse than predicting no change. They are those of ideal, clean faces, and can be many times the measured ones, above all on diamond, SiC and nitrides. Our DFT code often warns that a k-mesh, which is shifted off Γ, lacks the crystal's symmetry. For 107 bulk crystals with that warning, the HSE06 gaps were within 0.1 eV of VASP's. Its effect on the slabs is untested.", "warnings": ["HSE06 can miss a magnet's gap by over 1 eV. It makes those of iron(III)'s and chromium(III)'s oxides too wide, and those of manganese(II)'s compounds too narrow.", "Nothing tests how far the two crystals would react in time, or whether this interface could be grown. Other faces, endings or oxygen contents can give very different values."], "caution": "Some of these results are doubtful; see the notes after them.", "substrate": {"formula": "CoO", "space_group": "Fm-3m", "lattice_lengths_A": [4.215, 4.215, 4.215], "face": "(100)", "cells_in_the_ending": 1, "outer_planes_before_relaxing": "Co₂O₂, Co₂O₂ at 2.1 Å", "on_the_relaxed_bare_face": "each element's outermost atom lies at a depth of 0.0 Å for O and 0.0 Å for Co", "space_group_note": "The group is that without the spins. The cell was relaxed in a magnetic order of lower symmetry.", "hse06_gap_eV": 3.61, "r2scan_rvv10_gap_without_spin_orbit_coupling_eV": 0.82, "spin_orbit_coupling_included": false, "bare_ionisation_energy_eV": 5.26, "bare_electron_affinity_eV": 1.65}, "film": {"formula": "Mo2N", "space_group": "I4_1/amd", "lattice_lengths_A": [4.255, 4.255, 7.913], "face": "(001)", "cells_in_the_ending": 1, "outer_planes_before_relaxing": "Mo₂N, Mo₂N at 2.1 Å", "on_the_relaxed_bare_face": "each element's outermost atom lies at a depth of 0.0 Å for N and 0.3 Å for Mo", "note": "The lattice lengths are the unstrained crystal's, and the bare levels the strained film's.", "bare_work_function_eV": 3.8}, "fit": "2 cells of Mo₂N(001) on 2 of CoO(100), with [1-10] along [01-1], in 35.5 Å² and 124 atoms; the film is strained by −0.9% and −1.0% in the plane and +1.1% along its normal", "values": {"electron_barrier_eV": 1.6, "hole_barrier_eV": 2.02, "work_of_separation_J_per_m2": 3.3, "shortest_distance_across_A": 2.09, "interface_dipole_eV": 0.55}, "standard_errors": {}, "definitions": {"electron_barrier_eV": "The substrate's conduction edge less the Fermi level.", "hole_barrier_eV": "The Fermi level less the substrate's valence edge.", "work_of_separation_J_per_m2": "The energy to part the interface into two relaxed slabs, with the film still strained.", "shortest_distance_across_A": "The shortest distance between an atom of the substrate and one of the film.", "interface_dipole_eV": "How far joining raises the film's levels against the substrate's, from where a common vacuum level puts them."}, "search": ["the learned potential PET-MAD, with D3's dispersion, relaxed 32 placings, and has a work of separation of 2.77 J/m² for this one", "CoO ends, before relaxing and in one cell of its face, in Co₂O₂, Co₂O₂ at 2.1 Å", "Mo₂N ends, before relaxing and in one cell of its face, in Mo₂N, Mo₂N at 2.1 Å", "the potential has no spin, and was given Mg in place of Co"], "other_endings": [], "bonding": "shortest distance across 2.09 Å (N–Co, the film's atom first); contacts within 1.17 times their covalent radii and 0.7 Å of both atoms' shortest: N–Co 5.6 per nm² at 2.09 Å, Mo–O 11.3 per nm² at 2.12–2.15 Å, Mo–Co 22.5 per nm² at 2.76–2.82 Å", "magnetism": ["bulk CoO is antiferromagnetic, with 2.6 µB on Co, which came lowest from 3 collinear starts in VASP's r²SCAN before it was relaxed; longer and non-collinear orders weren't tried, and the real crystal's may differ", "in our DFT code's spheres, which differ from VASP's, its magnetic atoms nearest the interface have 2.0 to 2.4 µB on Co, against 2.5 µB on Co at the bare face; inside the slab they have 2.5 µB on Co", "CoO's cells are counted as magnetic ones, and its slab's moments needn't cancel", "with spins started as in the bulk, the joined cell has 0.6 µB, and its parts 0.0"], "moments_of_the_structures_atoms_bohr_magnetons": [2.48, 0.04, -2.48, -0.04, 2.5, -0.02, -2.5, 0.02, 2.48, 0.0, -2.48, -0.0, 2.49, -0.0, -2.49, 0.0, 2.5, 0.0, -2.5, -0.0, 2.5, -0.0, -2.5, 0.0, 2.5, 0.0, -2.5, -0.0, 2.5, 0.0, -2.5, 0.0, 2.49, 0.0, -2.5, -0.0, 2.5, -0.03, -2.5, -0.02, 2.41, -0.03, -2.05, 0.03, 2.48, 0.04, -2.48, -0.04, 2.5, -0.02, -2.5, 0.02, 2.48, 0.0, -2.48, -0.0, 2.49, -0.0, -2.49, 0.0, 2.5, 0.0, -2.5, -0.0, 2.5, -0.0, -2.5, 0.0, 2.5, 0.0, -2.5, -0.0, 2.5, -0.0, -2.5, -0.0, 2.5, 0.0, -2.49, -0.0, 2.5, 0.02, -2.5, 0.03, 2.05, -0.03, -2.41, 0.03, 0.01, -0.01, 0.13, -0.01, 0.0, 0.01, 0.02, -0.0, 0.0, -0.0, 0.0, -0.01, 0.03, -0.0, 0.01, -0.0, 0.01, -0.0, 0.01, -0.01, 0.14, -0.01, 0.0, 0.01, 0.01, -0.0, 0.01, -0.01, -0.0, -0.0, -0.03, 0.0, -0.0, 0.0, -0.01, -0.0], "structure": {"cell_A": [[0.0, 5.957, 0.0], [-5.965, 0.0, 0.0], [0.0, 0.0, 48.0]], "symbols": "Co O Co O Co O Co O Co O Co O Co O Co O Co O Co O Co O Co O Co O Co O Co O Co O Co O Co O Co O Co O Co O Co O Co O Co O Co O Co O Co O Co O Co O Co O Co O Co O Co O Co O Co O Co O Co O Co O Co O Co O Co O Co O Co O Co O Mo N Mo Mo N Mo Mo N Mo Mo N Mo Mo N Mo Mo N Mo Mo N Mo Mo N Mo Mo N Mo Mo N Mo Mo N Mo Mo N Mo", "substrate_atoms": 88, "positions_from_the_learned_potential_A": [[-0.0, 2.95, 7.3], [-1.49, 4.44, 7.28], [-0.0, 5.93, 7.3], [-1.49, 1.46, 7.28], [-1.49, 4.44, 9.38], [-0.0, 5.93, 9.4], [-1.49, 1.46, 9.38], [-0.0, 2.95, 9.4], [-0.0, 5.93, 11.47], [-1.49, 1.46, 11.49], [-0.0, 2.95, 11.47], [-1.49, 4.44, 11.49], [-1.49, 1.46, 13.56], [-0.0, 2.95, 13.56], [-1.49, 4.44, 13.56], [-0.0, 5.93, 13.56], [-0.0, 2.96, 15.67], [-1.49, 4.45, 15.67], [-0.0, 5.93, 15.67], [-1.49, 1.47, 15.67], [-1.49, 4.45, 17.78], [-0.0, 5.94, 17.78], [-1.49, 1.47, 17.78], [-0.0, 2.96, 17.78], [0.0, 5.94, 19.89], [-1.49, 1.47, 19.89], [-0.0, 2.96, 19.89], [-1.49, 4.45, 19.89], [-1.49, 1.48, 21.99], [-0.0, 2.97, 21.99], [-1.49, 4.46, 21.99], [0.0, 5.95, 21.99], [-5.96, 2.97, 24.08], [-1.49, 4.46, 24.07], [-5.96, 5.95, 24.08], [-1.49, 1.48, 24.08], [-1.49, 4.46, 26.16], [-5.96, 5.94, 26.17], [-1.49, 1.48, 26.16], [-5.96, 2.97, 26.16], [-2.98, 5.95, 28.22], [-1.48, 1.47, 28.23], [-2.97, 2.96, 28.32], [-1.49, 4.46, 28.23], [-2.99, 2.95, 7.3], [-4.48, 4.44, 7.28], [-2.99, 5.93, 7.3], [-4.48, 1.46, 7.28], [-4.48, 4.44, 9.38], [-2.98, 5.93, 9.4], [-4.48, 1.46, 9.38], [-2.98, 2.95, 9.4], [-2.98, 5.93, 11.47], [-4.47, 1.46, 11.49], [-2.98, 2.95, 11.47], [-4.47, 4.44, 11.49], [-4.47, 1.46, 13.56], [-2.98, 2.95, 13.56], [-4.47, 4.44, 13.56], [-2.98, 5.93, 13.56], [-2.98, 2.96, 15.67], [-4.47, 4.45, 15.67], [-2.98, 5.93, 15.67], [-4.47, 1.47, 15.67], [-4.47, 4.45, 17.78], [-2.98, 5.94, 17.78], [-4.47, 1.47, 17.78], [-2.98, 2.96, 17.78], [-2.98, 5.94, 19.89], [-4.47, 1.47, 19.89], [-2.98, 2.96, 19.89], [-4.47, 4.45, 19.89], [-4.47, 1.48, 21.99], [-2.98, 2.97, 21.99], [-4.47, 4.46, 21.99], [-2.98, 5.95, 21.99], [-2.98, 2.97, 24.08], [-4.47, 4.46, 24.08], [-2.98, 5.95, 24.08], [-4.47, 1.48, 24.08], [-4.47, 4.46, 26.16], [-2.98, 5.95, 26.15], [-4.47, 1.48, 26.16], [-2.98, 2.97, 26.17], [-5.96, 5.94, 28.32], [-4.47, 1.48, 28.23], [-5.96, 2.97, 28.22], [-4.47, 4.45, 28.23], [-2.95, 5.92, 40.4], [-4.45, 1.46, 40.72], [-5.83, 5.82, 40.37], [-4.4, 4.39, 38.64], [-2.9, 5.87, 38.39], [-1.42, 4.39, 38.52], [-5.89, 5.88, 36.56], [-4.4, 4.39, 36.5], [-2.89, 5.87, 36.31], [-4.38, 1.4, 34.68], [-5.89, 5.89, 34.45], [-1.43, 1.42, 34.44], [-2.91, 5.88, 32.4], [-4.4, 1.41, 32.62], [-5.94, 5.93, 32.33], [-4.41, 4.4, 30.58], [-3.0, 0.02, 30.32], [-1.51, 4.48, 30.53], [-5.93, 2.94, 40.4], [-1.46, 4.44, 40.72], [-2.85, 2.85, 40.37], [-1.42, 1.42, 38.64], [-5.88, 2.89, 38.39], [-4.4, 1.42, 38.52], [-2.91, 2.9, 36.56], [-1.41, 1.41, 36.5], [-5.87, 2.89, 36.31], [-1.4, 4.38, 34.68], [-2.91, 2.91, 34.44], [-4.41, 4.4, 34.44], [-5.89, 2.9, 32.4], [-1.42, 4.39, 32.62], [-2.95, 2.95, 32.32], [-1.42, 1.42, 30.58], [-0.02, 3.0, 30.32], [-4.5, 1.5, 30.53]], "relaxed_positions_A": [[-0.0, 2.95, 7.3], [-1.49, 4.44, 7.28], [-0.0, 5.93, 7.3], [-1.49, 1.46, 7.28], [-1.49, 4.44, 9.38], [-0.0, 5.93, 9.4], [-1.49, 1.46, 9.38], [-0.0, 2.95, 9.4], [-0.0, 5.93, 11.47], [-1.49, 1.46, 11.49], [-0.0, 2.95, 11.47], [-1.49, 4.44, 11.49], [-1.49, 1.46, 13.56], [0.0, 2.95, 13.56], [-1.49, 4.44, 13.56], [0.0, 5.93, 13.56], [0.0, 2.96, 15.67], [-1.49, 4.45, 15.67], [0.0, 5.93, 15.67], [-1.49, 1.47, 15.67], [-1.49, 4.45, 17.78], [0.0, 5.94, 17.78], [-1.49, 1.47, 17.78], [0.0, 2.96, 17.78], [0.0, 5.94, 19.89], [-1.49, 1.47, 19.89], [0.0, 2.96, 19.89], [-1.49, 4.45, 19.89], [-1.49, 1.48, 21.99], [0.0, 2.97, 21.99], [-1.49, 4.46, 21.99], [0.0, 5.95, 21.99], [-5.96, 2.97, 24.08], [-1.49, 4.46, 24.1], [-5.96, 5.95, 24.12], [-1.49, 1.48, 24.1], [-1.49, 4.47, 26.2], [-5.96, 5.95, 26.24], [-1.47, 1.49, 26.22], [-5.96, 2.99, 26.17], [-2.98, 5.96, 28.19], [-1.48, 1.48, 28.34], [-2.97, 2.96, 28.63], [-1.49, 4.47, 28.3], [-2.99, 2.95, 7.3], [-4.48, 4.44, 7.28], [-2.99, 5.93, 7.3], [-4.48, 1.46, 7.28], [-4.48, 4.44, 9.38], [-2.98, 5.93, 9.4], [-4.48, 1.46, 9.38], [-2.98, 2.95, 9.4], [-2.98, 5.93, 11.47], [-4.47, 1.46, 11.49], [-2.98, 2.95, 11.47], [-4.47, 4.44, 11.49], [-4.47, 1.46, 13.56], [-2.98, 2.95, 13.56], [-4.47, 4.44, 13.56], [-2.98, 5.93, 13.56], [-2.98, 2.96, 15.67], [-4.47, 4.45, 15.67], [-2.98, 5.93, 15.67], [-4.47, 1.47, 15.67], [-4.47, 4.45, 17.78], [-2.98, 5.94, 17.78], [-4.47, 1.47, 17.78], [-2.98, 2.96, 17.78], [-2.98, 5.94, 19.89], [-4.47, 1.47, 19.89], [-2.98, 2.96, 19.89], [-4.47, 4.45, 19.89], [-4.47, 1.48, 21.99], [-2.98, 2.97, 21.99], [-4.47, 4.46, 21.99], [-2.98, 5.95, 21.99], [-2.98, 2.97, 24.12], [-4.47, 4.46, 24.1], [-2.98, 5.95, 24.08], [-4.47, 1.48, 24.1], [-4.46, 4.47, 26.22], [-2.98, 5.96, 26.17], [-4.48, 1.49, 26.2], [-2.98, 2.97, 26.24], [-5.95, 5.94, 28.63], [-4.47, 1.49, 28.3], [-5.96, 2.98, 28.19], [-4.46, 4.46, 28.34], [-3.01, 5.97, 40.33], [-4.5, 1.51, 40.65], [-5.89, 5.88, 40.3], [-4.46, 4.45, 38.57], [-2.96, 5.92, 38.32], [-1.47, 4.45, 38.45], [-5.95, 5.93, 36.49], [-4.45, 4.44, 36.43], [-2.95, 5.92, 36.24], [-4.45, 1.46, 34.59], [-5.94, 5.93, 34.35], [-1.47, 1.46, 34.35], [-2.96, 5.93, 32.37], [-4.45, 1.46, 32.52], [-5.95, 5.93, 32.23], [-4.45, 4.45, 30.49], [-2.98, -0.01, 30.28], [-1.49, 4.46, 30.42], [-5.99, 2.99, 40.33], [-1.52, 4.49, 40.65], [-2.91, 2.9, 40.3], [-1.47, 1.47, 38.57], [-5.94, 2.94, 38.32], [-4.46, 1.47, 38.45], [-2.96, 2.95, 36.49], [-1.47, 1.47, 36.43], [-5.93, 2.94, 36.24], [-1.47, 4.44, 34.59], [-2.96, 2.95, 34.35], [-4.45, 4.44, 34.35], [-5.94, 2.95, 32.37], [-1.47, 4.44, 32.52], [-2.97, 2.96, 32.23], [-1.47, 1.47, 30.49], [0.01, 2.97, 30.28], [-4.47, 1.48, 30.42]], "largest_force_eV_per_A": 0.03}, "notes_on_the_results": {"warnings": ["CoO's d shells can be filled in several ways of nearly equal energy, and no lower one was sought, in the bulk or in a slab. Its gap and the work are less sure for that."]}, "run_times": ["structure search with the learned potential PET-MAD and D3 (124 atoms): 233 s on 16 vCPUs (AMD EPYC).", "r²SCAN+rVV10 potentials and edges of a bulk crystal in our DFT code (4 atoms): 25 s on 16 vCPUs (AMD EPYC).", "HSE06 band edges of a bulk crystal in our DFT code (4 atoms): 16 s on 16 vCPUs (Intel Xeon).", "r²SCAN+rVV10 relaxation of a slab in our DFT code, 4 runs (36 to 124 atoms): 85 to 3,785 s each on 16 vCPUs (AMD EPYC).", "r²SCAN+rVV10 single point of a slab in our DFT code, 2 runs (88 to 124 atoms): 299 to 937 s each on 60 vCPUs (AMD EPYC, Intel Xeon).", "r²SCAN+rVV10 single point of a slab in our DFT code (36 atoms): 48 s on 16 vCPUs (AMD EPYC)."]}